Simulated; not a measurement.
{"series": "Selective deposition: each precursor on a layer of aniline on bare NiAl(110)", "what_changes": "the precursor", "about": "These values are gathered from the members' own records, and the series may have further members that aren't given here. A pair of members is compared in the methods that have both. The methods disagree on it if two put it in opposite orders, each by more than any stated margin, and it's otherwise too close to tell if one is within that margin. Signs are counted likewise. A percentage is null where the mean size is within the margin. Agreement between methods doesn't show that they're right.", "quantities": [{"quantity": "the whole precursor's adsorption energy on the full layer, in eV", "methods_and_checks": ["Plane-wave PAW DFT on slabs in the DFT code. Learned potentials proposed the structures, r²SCAN+rVV10 converged them, and any other method is a single point on those. Energies have no zero-point terms. Each member has the fastest of its searched reactions, by transition-state theory at 250 °C and 10 Pa, so the sort can change along the series. A product can fall back until its by-product leaves, or until a further step uses it up, which is assumed to take a second. An H atom that splits off an arriving molecule on a metal is assumed not to return. The layer is one packing in a small periodic cell, on an ideal slab, and a missing molecule repeats in every cell. A real layer has a range of gaps, and boundaries and dirt, and can spread aside to make room. A co-reactant can also change it, as by hydrolysing a silane's remaining ligands. So these numbers don't say whether a real film grows. No barrier in a layer has been checked against a measurement. Forty cases on layers were searched again, from another seed and with twice the effort. In r²SCAN+rVV10, 76 bound states moved by 0.06 eV on average (5% of the binding), and three were lower by 0.2 to 0.9 eV. 126 reactions' tops moved by 0.15 eV (13% of their mean distance from the gas's level): 12 were lower by 0.2 to 1.3 eV, and 14 higher by 0.2 to 1.0. So the fastest rate at 250 °C moved over a hundredfold on 17 of 75 faces. Both searches share their potentials and their rules for sites, and can miss the same path. These are calculated steps on ideal slabs, and no forecast of whether or where a film grows, even where the methods agree. A rule that we built on such steps called 22 of 50 published cases of selective deposition rightly (44%), where always saying “no selectivity” gets 25."], "members": [{"member": "Hf(NMe₂)₄ [tetrakis(dimethylamido)hafnium]", "r²SCAN+rVV10": -0.77, "rev-vdW-DF2": -0.68, "optB88-vdW": -1.01}, {"member": "HfCl₄ [hafnium tetrachloride]", "r²SCAN+rVV10": -0.43, "rev-vdW-DF2": -0.31, "optB88-vdW": -0.5}, {"member": "MoCl₅ [molybdenum pentachloride]", "note": "It's held by a transfer of charge, with no bond, and so this depends on its coverage.", "r²SCAN+rVV10": -1.05, "rev-vdW-DF2": -0.75, "optB88-vdW": -0.91}, {"member": "MoO₂Cl₂ [dichlorodioxomolybdenum]", "note": "It binds more strongly beyond a barrier to its entry.", "r²SCAN+rVV10": -0.38, "rev-vdW-DF2": -0.35, "optB88-vdW": -0.48}, {"member": "Ru(EtCp)₂ [bis(ethylcyclopentadienyl)ruthenium]", "r²SCAN+rVV10": -0.76, "rev-vdW-DF2": -0.69, "optB88-vdW": -1.02}]}, {"quantity": "the energy of the fastest reaction's top on the full layer, from the reactants, in eV", "methods_and_checks": ["Plane-wave PAW DFT on slabs in the DFT code. Learned potentials proposed the structures, r²SCAN+rVV10 converged them, and any other method is a single point on those. Energies have no zero-point terms. Each member has the fastest of its searched reactions, by transition-state theory at 250 °C and 10 Pa, so the sort can change along the series. A product can fall back until its by-product leaves, or until a further step uses it up, which is assumed to take a second. An H atom that splits off an arriving molecule on a metal is assumed not to return. The layer is one packing in a small periodic cell, on an ideal slab, and a missing molecule repeats in every cell. A real layer has a range of gaps, and boundaries and dirt, and can spread aside to make room. A co-reactant can also change it, as by hydrolysing a silane's remaining ligands. So these numbers don't say whether a real film grows. No barrier in a layer has been checked against a measurement. Forty cases on layers were searched again, from another seed and with twice the effort. In r²SCAN+rVV10, 76 bound states moved by 0.06 eV on average (5% of the binding), and three were lower by 0.2 to 0.9 eV. 126 reactions' tops moved by 0.15 eV (13% of their mean distance from the gas's level): 12 were lower by 0.2 to 1.3 eV, and 14 higher by 0.2 to 1.0. So the fastest rate at 250 °C moved over a hundredfold on 17 of 75 faces. Both searches share their potentials and their rules for sites, and can miss the same path. These are calculated steps on ideal slabs, and no forecast of whether or where a film grows, even where the methods agree. A rule that we built on such steps called 22 of 50 published cases of selective deposition rightly (44%), where always saying “no selectivity” gets 25."], "members": [{"member": "Hf(NMe₂)₄ [tetrakis(dimethylamido)hafnium]", "note": "Hf(NMe₂)₄ → C₈H₂₃HfN₄* + H*, by C–H scission. Somewhere on its path inhibitors have moved across the face, with no barrier calculated for that.", "r²SCAN+rVV10": 2.3, "rev-vdW-DF2": 2.54, "optB88-vdW": 2.15}, {"member": "HfCl₄ [hafnium tetrachloride]", "note": "[C₆H₆N]* + HfCl₄ → Cl* + [C₆H₆N]HfCl₃, where the inhibitor's group is in square brackets. Its top is a constrained structure, and no saddle.", "rev-vdW-DF2": 1.7, "optB88-vdW": 1.55}, {"member": "MoCl₅ [molybdenum pentachloride]", "note": "[C₆H₆N]* + MoCl₅ → Cl* + [C₆H₆N]MoCl₄, where the inhibitor's group is in square brackets, and the product has changes beyond this equation (with all the products on the surface, 1 more Cl parted from the Mo). Its top is a constrained structure, and no saddle. Somewhere on its path other bonds changed too, or an inhibitor was pushed up.", "r²SCAN+rVV10": 0.89, "rev-vdW-DF2": 1.33, "optB88-vdW": 1.07}, {"member": "MoO₂Cl₂ [dichlorodioxomolybdenum]", "note": "MoO₂Cl₂ → MoOCl₂* + O*. Its top is a constrained structure, and no saddle. Somewhere on its path inhibitors have moved across the face, with no barrier calculated for that.", "r²SCAN+rVV10": 0.68, "rev-vdW-DF2": 1.02, "optB88-vdW": 0.86}, {"member": "Ru(EtCp)₂ [bis(ethylcyclopentadienyl)ruthenium]", "note": "Ru(EtCp)₂ → C₁₄H₁₇Ru* + H*, by C–H scission. Its top is a constrained structure, and no saddle.", "r²SCAN+rVV10": 3.17, "rev-vdW-DF2": 3.32, "optB88-vdW": 3.02}]}, {"quantity": "the whole precursor's adsorption energy on the layer with one molecule missing, in eV", "methods_and_checks": ["Plane-wave PAW DFT on slabs in the DFT code. Learned potentials proposed the structures, r²SCAN+rVV10 converged them, and any other method is a single point on those. Energies have no zero-point terms. Each member has the fastest of its searched reactions, by transition-state theory at 250 °C and 10 Pa, so the sort can change along the series. A product can fall back until its by-product leaves, or until a further step uses it up, which is assumed to take a second. An H atom that splits off an arriving molecule on a metal is assumed not to return. The layer is one packing in a small periodic cell, on an ideal slab, and a missing molecule repeats in every cell. A real layer has a range of gaps, and boundaries and dirt, and can spread aside to make room. A co-reactant can also change it, as by hydrolysing a silane's remaining ligands. So these numbers don't say whether a real film grows. No barrier in a layer has been checked against a measurement. Forty cases on layers were searched again, from another seed and with twice the effort. In r²SCAN+rVV10, 76 bound states moved by 0.06 eV on average (5% of the binding), and three were lower by 0.2 to 0.9 eV. 126 reactions' tops moved by 0.15 eV (13% of their mean distance from the gas's level): 12 were lower by 0.2 to 1.3 eV, and 14 higher by 0.2 to 1.0. So the fastest rate at 250 °C moved over a hundredfold on 17 of 75 faces. Both searches share their potentials and their rules for sites, and can miss the same path. These are calculated steps on ideal slabs, and no forecast of whether or where a film grows, even where the methods agree. A rule that we built on such steps called 22 of 50 published cases of selective deposition rightly (44%), where always saying “no selectivity” gets 25."], "members": [{"member": "Hf(NMe₂)₄ [tetrakis(dimethylamido)hafnium]", "r²SCAN+rVV10": -0.83, "rev-vdW-DF2": -0.72, "optB88-vdW": -1.09}, {"member": "HfCl₄ [hafnium tetrachloride]", "r²SCAN+rVV10": -0.64, "rev-vdW-DF2": -0.53, "optB88-vdW": -0.78}, {"member": "MoCl₅ [molybdenum pentachloride]", "r²SCAN+rVV10": -2.65, "rev-vdW-DF2": -2.07, "optB88-vdW": -2.26}, {"member": "MoO₂Cl₂ [dichlorodioxomolybdenum]", "r²SCAN+rVV10": -2.36, "rev-vdW-DF2": -1.93, "optB88-vdW": -2.15}, {"member": "Ru(EtCp)₂ [bis(ethylcyclopentadienyl)ruthenium]", "r²SCAN+rVV10": -0.86, "rev-vdW-DF2": -0.77, "optB88-vdW": -1.08}]}, {"quantity": "the energy of the fastest reaction's top on the layer with one molecule missing, from the reactants, in eV", "methods_and_checks": ["Plane-wave PAW DFT on slabs in the DFT code. Learned potentials proposed the structures, r²SCAN+rVV10 converged them, and any other method is a single point on those. Energies have no zero-point terms. Each member has the fastest of its searched reactions, by transition-state theory at 250 °C and 10 Pa, so the sort can change along the series. A product can fall back until its by-product leaves, or until a further step uses it up, which is assumed to take a second. An H atom that splits off an arriving molecule on a metal is assumed not to return. The layer is one packing in a small periodic cell, on an ideal slab, and a missing molecule repeats in every cell. A real layer has a range of gaps, and boundaries and dirt, and can spread aside to make room. A co-reactant can also change it, as by hydrolysing a silane's remaining ligands. So these numbers don't say whether a real film grows. No barrier in a layer has been checked against a measurement. Forty cases on layers were searched again, from another seed and with twice the effort. In r²SCAN+rVV10, 76 bound states moved by 0.06 eV on average (5% of the binding), and three were lower by 0.2 to 0.9 eV. 126 reactions' tops moved by 0.15 eV (13% of their mean distance from the gas's level): 12 were lower by 0.2 to 1.3 eV, and 14 higher by 0.2 to 1.0. So the fastest rate at 250 °C moved over a hundredfold on 17 of 75 faces. Both searches share their potentials and their rules for sites, and can miss the same path. These are calculated steps on ideal slabs, and no forecast of whether or where a film grows, even where the methods agree. A rule that we built on such steps called 22 of 50 published cases of selective deposition rightly (44%), where always saying “no selectivity” gets 25."], "members": [{"member": "Hf(NMe₂)₄ [tetrakis(dimethylamido)hafnium]", "note": "Hf(NMe₂)₄ → C₈H₂₃HfN₄* + H*, by C–H scission. Its product has a HfC₈H₂₃N₄ with no bond to the face or the layer. Whether that would stay wasn't calculated.", "r²SCAN+rVV10": 0.63, "rev-vdW-DF2": 0.81, "optB88-vdW": 0.43}, {"member": "HfCl₄ [hafnium tetrachloride]", "note": "[C₆H₆N]* + HfCl₄ → Cl* + [C₆H₆N]HfCl₃, where the inhibitor's group is in square brackets. Its top is a constrained structure, and no saddle.", "r²SCAN+rVV10": -0.15, "rev-vdW-DF2": -0.07, "optB88-vdW": -0.33}, {"member": "MoCl₅ [molybdenum pentachloride]", "note": "No further reaction was searched, since in the learned potential the precursor reacts freely with the face itself. The products of scission of its Mo–Cl bond didn't keep their bonds as DFT relaxed them."}, {"member": "MoO₂Cl₂ [dichlorodioxomolybdenum]", "note": "No further reaction was searched, since in the learned potential the precursor reacts freely with the face itself. The products of scission of its Mo–Cl bond didn't keep their bonds as DFT relaxed them."}, {"member": "Ru(EtCp)₂ [bis(ethylcyclopentadienyl)ruthenium]", "note": "Ru(EtCp)₂ → C₁₄H₁₇Ru* + H*, by C–H scission.", "r²SCAN+rVV10": 1.15, "rev-vdW-DF2": 1.25, "optB88-vdW": 0.93}]}]}